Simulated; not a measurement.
{"series": "On oxides, a metal atom takes 3 Cl and then 1 en", "what_changes": "the surface", "about": "These values are gathered from the members' own records, and the series may have further members that aren't given here. A pair of members is compared in the methods that have both. The methods disagree on it if two put it in opposite orders, each by more than any stated margin, and it's otherwise too close to tell if one is within that margin. Signs are counted likewise. A percentage is null where the mean size is within the margin. Agreement between methods doesn't show that they're right.", "quantities": [{"quantity": "the energy to take up the last ligand, in eV", "methods_and_checks": ["A model of a step in thermal atomic layer etching. Materials and reagents are varied systematically, so this pair needn't be a known or workable etch. Each value is the energy of its equation's right side less the left, so a large positive one is a very unfavourable step. What isn't in square brackets is a gas. Each gas is the one written molecule, though some would condense or form dimers, as those of Al and Ga do strongly. Plane-wave PAW DFT, with no zero-point terms. Learned potentials proposed the structures, r²SCAN+rVV10 converged them, and any other method is a single point on those. RPBE has no dispersion term, so can put a state that dispersion binds, as it does a large adsorbed molecule, far too high. This sort of step hasn't been checked against measurements on surfaces. With two or more ligands on the atom, one search alone can miss a far lower form. "], "members": [{"member": "bare bixbyite In₂O₃(111)", "note": "[In with 3 Cl, 3 H] + en → [In with 3 Cl and 1 en, 3 H]. With 3 Cl, 3 of the surface's own O have changed site. That state's energy includes this, on which the methods can differ much. With 3 Cl, a ligand is mainly bonded to a neighbouring In atom. With 3 Cl and 1 en, the In atom has moved 4.9 Å from its site, and is already partly removed. en is ethylenediamine. By a learned potential, the surface with 3 Cl on its In atom and 3 H on its O atoms is metastable by about 1.0 eV. Its own record lists a doubt.", "r²SCAN+rVV10": -1.68, "HSE06-D3(BJ)": -1.81, "rev-vdW-DF2": -1.77, "RPBE": -1.46, "ωB97M-V": -1.62}, {"member": "bare bixbyite Y₂O₃(111)", "note": "[Y with 3 Cl, 3 H] + en → [Y with 3 Cl and 1 en, 3 H]. With 3 Cl, 3 of the surface's own O have changed site. That state's energy includes this, on which the methods can differ much. With 3 Cl and 1 en, 1 Cl lies under the surface, and no way there was calculated. So that state's energy isn't that of binding on top. With 3 Cl and 1 en, 2 of the surface's own O have changed site. That state's energy includes this, on which the methods can differ much. en is ethylenediamine. By a learned potential, the surface with 3 Cl and 1 en on its Y atom and 3 H on its O atoms is metastable by about 1.0 eV.", "r²SCAN+rVV10": -0.86, "HSE06-D3(BJ)": -0.8, "rev-vdW-DF2": -0.82, "RPBE": -0.24, "ωB97M-V": -1.03}, {"member": "bare α-Al₂O₃(0001)", "note": "[Al with 3 Cl, 3 H] + en → [Al with 3 Cl and 1 en, 3 H]. With 3 Cl, the Al atom has moved 5.6 Å from its site. With 3 Cl and 1 en, the Al atom has moved 4.4 Å from its site, and is already partly removed. en is ethylenediamine. By a learned potential, the surface with 3 Cl and 1 en on its Al atom and 3 H on its O atoms is metastable by about 1.9 eV.", "r²SCAN+rVV10": -0.46, "HSE06-D3(BJ)": -0.48, "rev-vdW-DF2": -0.36, "RPBE": 0.64, "ωB97M-V": -0.45}, {"member": "bare β-Ga₂O₃(010)", "note": "[Ga with 3 Cl, 3 H] + en → [Ga with 3 Cl and 1 en, 3 H]. With 3 Cl, 1 of the surface's own O has changed site. That state's energy includes this, on which the methods can differ much. With 3 Cl, the Ga atom has moved 3.7 Å from its site, and is already partly removed. With 3 Cl and 1 en, 1 of the surface's own O has changed site. That state's energy includes this, on which the methods can differ much. With 3 Cl and 1 en, the Ga atom has moved 4.0 Å from its site, and is already partly removed. With 3 Cl and 1 en, a ligand is mainly bonded to a neighbouring Ga atom. en is ethylenediamine. By a learned potential, the surface with 3 Cl and 1 en on its Ga atom and 3 H on its O atoms is metastable by about 1.2 eV. The whole face can rebuild to a lower form.", "r²SCAN+rVV10": -2.04, "HSE06-D3(BJ)": -1.98, "rev-vdW-DF2": -1.81, "RPBE": -0.73, "ωB97M-V": -2.03}], "agreement": {"margin": 0.03, "all methods but RPBE": {"on_each_member's_sign": {"agree": 4, "disagree": 0}, "on_each_pair's_order": {"agree": 6, "disagree": 0}}, "all methods": {"on_each_member's_sign": {"agree": 3, "disagree": 1}, "on_each_pair's_order": {"agree": 5, "disagree": 1}}, "HSE06-D3(BJ) against r²SCAN+rVV10": {"on_each_member's_sign": {"agree": 4, "disagree": 0}, "on_each_pair's_order": {"agree": 6, "disagree": 0}, "mean_difference": -0.0075, "mean_absolute_difference_as_percent_of_the_mean_size": 5.4, "mean_absolute_difference_in_changes_between_members_as_percent_of_their_mean_size": 11.7}, "rev-vdW-DF2 against r²SCAN+rVV10": {"on_each_member's_sign": {"agree": 4, "disagree": 0}, "on_each_pair's_order": {"agree": 6, "disagree": 0}, "mean_difference": 0.07, "mean_absolute_difference_as_percent_of_the_mean_size": 9.1, "mean_absolute_difference_in_changes_between_members_as_percent_of_their_mean_size": 18.3}, "ωB97M-V against r²SCAN+rVV10": {"on_each_member's_sign": {"agree": 4, "disagree": 0}, "on_each_pair's_order": {"agree": 6, "disagree": 0}, "mean_difference": -0.0225, "mean_absolute_difference_as_percent_of_the_mean_size": 5.0, "mean_absolute_difference_in_changes_between_members_as_percent_of_their_mean_size": 12.4}, "RPBE against r²SCAN+rVV10": {"on_each_member's_sign": {"agree": 3, "disagree": 1}, "on_each_pair's_order": {"agree": 5, "disagree": 1}, "mean_difference": 0.812, "mean_absolute_difference_as_percent_of_the_mean_size": 64.5, "mean_absolute_difference_in_changes_between_members_as_percent_of_their_mean_size": 67.4}}}, {"quantity": "the energy for the atom to leave with its ligands, in eV", "methods_and_checks": ["A model of a step in thermal atomic layer etching. Materials and reagents are varied systematically, so this pair needn't be a known or workable etch. Each value is the energy of its equation's right side less the left, so a large positive one is a very unfavourable step. What isn't in square brackets is a gas. Each gas is the one written molecule, though some would condense or form dimers, as those of Al and Ga do strongly. Plane-wave PAW DFT, with no zero-point terms. Learned potentials proposed the structures, r²SCAN+rVV10 converged them, and any other method is a single point on those. RPBE has no dispersion term, so can put a state that dispersion binds, as it does a large adsorbed molecule, far too high. This sort of step hasn't been checked against measurements on surfaces. With two or more ligands on the atom, one search alone can miss a far lower form. "], "members": [{"member": "bare bixbyite In₂O₃(111)", "note": "[In with 3 Cl and 1 en, 3 H] → [vacancy, 3 H] + InCl₃(en). With 3 Cl and 1 en, the In atom has moved 4.9 Å from its site, and is already partly removed. By a learned potential, the surface with 3 Cl and 1 en on its In atom and 3 H on its O atoms is metastable by about 0.6 eV. Its own record lists a doubt.", "r²SCAN+rVV10": 3.69, "HSE06-D3(BJ)": 3.75, "rev-vdW-DF2": 3.14, "RPBE": 1.41, "ωB97M-V": 3.7}, {"member": "bare bixbyite Y₂O₃(111)", "note": "[Y with 3 Cl and 1 en, 3 H] → [vacancy, 3 H] + YCl₃(en). With 3 Cl and 1 en, 1 Cl lies under the surface, and no way there was calculated. So that state's energy isn't that of binding on top. With 3 Cl and 1 en, 2 of the surface's own O have changed site. That state's energy includes this, on which the methods can differ much. By a learned potential, the surface with 3 Cl and 1 en on its Y atom and 3 H on its O atoms is metastable by about 1.0 eV.", "r²SCAN+rVV10": 6.25, "HSE06-D3(BJ)": 6.35, "rev-vdW-DF2": 5.6, "RPBE": 3.34, "ωB97M-V": 6.66}, {"member": "bare α-Al₂O₃(0001)", "note": "[Al with 3 Cl and 1 en, 3 H] → [vacancy, 3 H] + AlCl₃(en). With 3 Cl and 1 en, the Al atom has moved 4.4 Å from its site, and is already partly removed. By a learned potential, the surface with 3 Cl and 1 en on its Al atom and 3 H on its O atoms is metastable by about 1.9 eV.", "r²SCAN+rVV10": 4.03, "HSE06-D3(BJ)": 4.26, "rev-vdW-DF2": 3.72, "RPBE": 2.05, "ωB97M-V": 4.03}, {"member": "bare β-Ga₂O₃(010)", "note": "[Ga with 3 Cl and 1 en, 3 H] → [vacancy, 3 H] + GaCl₃(en). With 3 Cl and 1 en, 1 of the surface's own O has changed site. That state's energy includes this, on which the methods can differ much. With 3 Cl and 1 en, the Ga atom has moved 4.0 Å from its site, and is already partly removed. With 3 Cl and 1 en, a ligand is mainly bonded to a neighbouring Ga atom. Around the vacancy, 1 of the surface's own O has changed site. That state's energy includes this, on which the methods can differ much. By a learned potential, the surface with 3 Cl and 1 en on its Ga atom and 3 H on its O atoms is metastable by about 1.2 eV. The whole face can rebuild to a lower form.", "r²SCAN+rVV10": 4.14, "HSE06-D3(BJ)": 4.16, "rev-vdW-DF2": 3.47, "RPBE": 1.48, "ωB97M-V": 4.09}], "agreement": {"margin": 0.03, "all methods but RPBE": {"on_each_member's_sign": {"agree": 4, "disagree": 0}, "on_each_pair's_order": {"agree": 5, "disagree": 1}}, "all methods": {"on_each_member's_sign": {"agree": 4, "disagree": 0}, "on_each_pair's_order": {"agree": 5, "disagree": 1}}, "HSE06-D3(BJ) against r²SCAN+rVV10": {"on_each_member's_sign": {"agree": 4, "disagree": 0}, "on_each_pair's_order": {"agree": 5, "disagree": 1}, "mean_difference": 0.102, "mean_absolute_difference_as_percent_of_the_mean_size": 2.3, "mean_absolute_difference_in_changes_between_members_as_percent_of_their_mean_size": 8.6}, "rev-vdW-DF2 against r²SCAN+rVV10": {"on_each_member's_sign": {"agree": 4, "disagree": 0}, "on_each_pair's_order": {"agree": 5, "disagree": 1}, "mean_difference": -0.545, "mean_absolute_difference_as_percent_of_the_mean_size": 12.0, "mean_absolute_difference_in_changes_between_members_as_percent_of_their_mean_size": 15.1}, "ωB97M-V against r²SCAN+rVV10": {"on_each_member's_sign": {"agree": 4, "disagree": 0}, "on_each_pair's_order": {"agree": 6, "disagree": 0}, "mean_difference": 0.0925, "mean_absolute_difference_as_percent_of_the_mean_size": 2.6, "mean_absolute_difference_in_changes_between_members_as_percent_of_their_mean_size": 17.8}, "RPBE against r²SCAN+rVV10": {"on_each_member's_sign": {"agree": 4, "disagree": 0}, "on_each_pair's_order": {"agree": 5, "disagree": 1}, "mean_difference": -2.46, "mean_absolute_difference_as_percent_of_the_mean_size": 54.3, "mean_absolute_difference_in_changes_between_members_as_percent_of_their_mean_size": 40.7}}}, {"quantity": "the energy of the whole removal from this site, in eV", "methods_and_checks": ["A model of a step in thermal atomic layer etching. Materials and reagents are varied systematically, so this pair needn't be a known or workable etch. Each value is the energy of its equation's right side less the left, so a large positive one is a very unfavourable step. What isn't in square brackets is a gas. Each gas is the one written molecule, though some would condense or form dimers, as those of Al and Ga do strongly. Plane-wave PAW DFT, with no zero-point terms. Learned potentials proposed the structures, r²SCAN+rVV10 converged them, and any other method is a single point on those. RPBE has no dispersion term, so can put a state that dispersion binds, as it does a large adsorbed molecule, far too high. This sort of step hasn't been checked against measurements on surfaces. With two or more ligands on the atom, one search alone can miss a far lower form. "], "members": [{"member": "bare bixbyite In₂O₃(111)", "note": "[surface] + 3 HCl + en → [vacancy, 3 H] + InCl₃(en). Its own record lists a doubt.", "r²SCAN+rVV10": -3.23, "HSE06-D3(BJ)": -3.25, "rev-vdW-DF2": -2.95, "RPBE": -2.72, "ωB97M-V": -3.19}, {"member": "bare bixbyite Y₂O₃(111)", "note": "[surface] + 3 HCl + en → [vacancy, 3 H] + YCl₃(en).", "r²SCAN+rVV10": -2.65, "HSE06-D3(BJ)": -2.58, "rev-vdW-DF2": -2.38, "RPBE": -2.48, "ωB97M-V": -2.53}, {"member": "bare α-Al₂O₃(0001)", "note": "[surface] + 3 HCl + en → [vacancy, 3 H] + AlCl₃(en).", "r²SCAN+rVV10": -3.45, "HSE06-D3(BJ)": -3.25, "rev-vdW-DF2": -3.09, "RPBE": -2.63, "ωB97M-V": -3.28}, {"member": "bare β-Ga₂O₃(010)", "note": "[surface] + 3 HCl + en → [vacancy, 3 H] + GaCl₃(en). Around the vacancy, 1 of the surface's own O has changed site. That state's energy includes this, on which the methods can differ much. The whole face can rebuild to a lower form.", "r²SCAN+rVV10": -5.63, "HSE06-D3(BJ)": -5.61, "rev-vdW-DF2": -5.21, "RPBE": -4.92, "ωB97M-V": -5.53}], "agreement": {"margin": 0.03, "all methods but RPBE": {"on_each_member's_sign": {"agree": 4, "disagree": 0}, "on_each_pair's_order": {"agree": 5, "disagree": 0, "too_close_to_tell": 1}}, "all methods": {"on_each_member's_sign": {"agree": 4, "disagree": 0}, "on_each_pair's_order": {"agree": 5, "disagree": 1}}, "HSE06-D3(BJ) against r²SCAN+rVV10": {"on_each_member's_sign": {"agree": 4, "disagree": 0}, "on_each_pair's_order": {"agree": 5, "disagree": 0, "too_close_to_tell": 1}, "mean_difference": 0.0675, "mean_absolute_difference_as_percent_of_the_mean_size": 2.1, "mean_absolute_difference_in_changes_between_members_as_percent_of_their_mean_size": 7.8}, "rev-vdW-DF2 against r²SCAN+rVV10": {"on_each_member's_sign": {"agree": 4, "disagree": 0}, "on_each_pair's_order": {"agree": 6, "disagree": 0}, "mean_difference": 0.333, "mean_absolute_difference_as_percent_of_the_mean_size": 8.9, "mean_absolute_difference_in_changes_between_members_as_percent_of_their_mean_size": 5.8}, "ωB97M-V against r²SCAN+rVV10": {"on_each_member's_sign": {"agree": 4, "disagree": 0}, "on_each_pair's_order": {"agree": 6, "disagree": 0}, "mean_difference": 0.108, "mean_absolute_difference_as_percent_of_the_mean_size": 2.9, "mean_absolute_difference_in_changes_between_members_as_percent_of_their_mean_size": 4.5}, "RPBE against r²SCAN+rVV10": {"on_each_member's_sign": {"agree": 4, "disagree": 0}, "on_each_pair's_order": {"agree": 5, "disagree": 1}, "mean_difference": 0.552, "mean_absolute_difference_as_percent_of_the_mean_size": 14.8, "mean_absolute_difference_in_changes_between_members_as_percent_of_their_mean_size": 23.5}}}, {"quantity": "the energy of the whole removal from the bulk crystal, in eV", "methods_and_checks": ["A model of a step in thermal atomic layer etching. Materials and reagents are varied systematically, so this pair needn't be a known or workable etch. Each value is the energy of its equation's right side less the left, so a large positive one is a very unfavourable step. What isn't in square brackets is a gas. Each gas is the one written molecule, though some would condense or form dimers, as those of Al and Ga do strongly. Plane-wave PAW DFT, with no zero-point terms. Learned potentials proposed the structures, r²SCAN+rVV10 converged them, and any other method is a single point on those. RPBE has no dispersion term, so can put a state that dispersion binds, as it does a large adsorbed molecule, far too high. This sort of step hasn't been checked against measurements on surfaces. With two or more ligands on the atom, one search alone can miss a far lower form. "], "members": [{"member": "bare bixbyite In₂O₃(111)", "note": "[In's share of the crystal] + 3 HCl + en → InCl₃(en) + 1.5 H₂O. It doesn't depend on the face. Its own record lists a doubt.", "r²SCAN+rVV10": -2.0, "HSE06-D3(BJ)": -2.11, "rev-vdW-DF2": -2.03, "RPBE": -2.41, "ωB97M-V": -2.01}, {"member": "bare bixbyite Y₂O₃(111)", "note": "[Y's share of the crystal] + 3 HCl + en → YCl₃(en) + 1.5 H₂O. It doesn't depend on the face.", "r²SCAN+rVV10": -1.24, "HSE06-D3(BJ)": -1.18, "rev-vdW-DF2": -1.13, "RPBE": -1.6, "ωB97M-V": -1.15}, {"member": "bare α-Al₂O₃(0001)", "note": "[Al's share of the crystal] + 3 HCl + en → AlCl₃(en) + 1.5 H₂O. It doesn't depend on the face.", "r²SCAN+rVV10": -0.53, "HSE06-D3(BJ)": -0.49, "rev-vdW-DF2": -0.53, "RPBE": -0.93, "ωB97M-V": -0.45}, {"member": "bare β-Ga₂O₃(010)", "note": "[Ga's share of the crystal] + 3 HCl + en → GaCl₃(en) + 1.5 H₂O. It doesn't depend on the face.", "r²SCAN+rVV10": -1.65, "HSE06-D3(BJ)": -1.73, "rev-vdW-DF2": -1.69, "RPBE": -2.0, "ωB97M-V": -1.59}], "agreement": {"margin": 0.03, "all methods but RPBE": {"on_each_member's_sign": {"agree": 4, "disagree": 0}, "on_each_pair's_order": {"agree": 6, "disagree": 0}}, "all methods": {"on_each_member's_sign": {"agree": 4, "disagree": 0}, "on_each_pair's_order": {"agree": 6, "disagree": 0}}, "HSE06-D3(BJ) against r²SCAN+rVV10": {"on_each_member's_sign": {"agree": 4, "disagree": 0}, "on_each_pair's_order": {"agree": 6, "disagree": 0}, "mean_difference": -0.0225, "mean_absolute_difference_as_percent_of_the_mean_size": 5.4, "mean_absolute_difference_in_changes_between_members_as_percent_of_their_mean_size": 13.1}, "rev-vdW-DF2 against r²SCAN+rVV10": {"on_each_member's_sign": {"agree": 4, "disagree": 0}, "on_each_pair's_order": {"agree": 6, "disagree": 0}, "mean_difference": 0.01, "mean_absolute_difference_as_percent_of_the_mean_size": 3.3, "mean_absolute_difference_in_changes_between_members_as_percent_of_their_mean_size": 10.0}, "ωB97M-V against r²SCAN+rVV10": {"on_each_member's_sign": {"agree": 4, "disagree": 0}, "on_each_pair's_order": {"agree": 6, "disagree": 0}, "mean_difference": 0.055, "mean_absolute_difference_as_percent_of_the_mean_size": 4.4, "mean_absolute_difference_in_changes_between_members_as_percent_of_their_mean_size": 6.6}, "RPBE against r²SCAN+rVV10": {"on_each_member's_sign": {"agree": 4, "disagree": 0}, "on_each_pair's_order": {"agree": 6, "disagree": 0}, "mean_difference": -0.38, "mean_absolute_difference_as_percent_of_the_mean_size": 28.0, "mean_absolute_difference_in_changes_between_members_as_percent_of_their_mean_size": 4.6}}}]}